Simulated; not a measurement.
{"film": "amorphous In–Sc oxide (In:Sc = 5:1)", "defect": "an oxygen vacancy", "series": "Oxygen vacancies in amorphous In–Sc oxide (In:Sc = 5:1), from site to site", "method": "Plane-wave PAW DFT in our DFT code, at the one k-point (¼, ¼, ¼) and at the film's own fixed lattice. r²SCAN found the structures, with the middle of a smooth cutoff at 330 eV in the searches and then at 540 eV. HSE06, DD-PBE0 and HISS are single points at those structures, at 510 eV. DD-PBE0 has 1/ε∞ = 0.246 of exact exchange, by the film's calculated ε∞, and HISS is a double range-separated hybrid. An even number of electrons was relaxed without spin, and then tested for a lower magnetic state in r²SCAN, but in the hybrids only at saddles with a narrow gap. \"HSE06, relaxed\" is no single point, but has each structure converged again in HSE06. At each charge DFT relaxed starting structures about the site, and for a full shell that stayed there a learned potential proposed more. The lowest form at the site was taken, which needn't be the lowest in the cell. Where hops were searched, it then settled, step by step, into any lower minimum that it reaches with its electrons kept, either over less than 0.2 eV or, if that minimum is no hop away, by a way no higher than its lowest hop. Values are for the settled form unless they say otherwise. A vacancy lies at that O site of the perfect film which is left over when all O are matched to those by the least movement, so it can move while trapped electrons stay on some of the same metals. An ionised one often settles at another site, and its main level then includes that move. Annealing, which wasn't done, would let an ionised one find lower sites and the glass close up further about it, and so raise its levels. Where no other start held two electrons, some moved metals or an O by 1 to 3 Å to make room for them, and how fast such a form arises is unknown. A hop moves an O or H by over 1.5 Å to another site, or changes what an H is bonded to. It keeps any trapped electrons at every minimum and saddle on its way, and in r²SCAN has a barrier back of at least 0.15 eV. Its barrier is r²SCAN's highest saddle over the start, with no zero-point energy or correction for images. Where it has several, those within 0.1 eV of that one were tested too, and some lower ones, as where its prefactor is large. Its rate adds the waiting time over any of them that lengthens the wait by a quarter or more in some method. An untested one may still be the slowest. A rate is along that one way, and counts no time in any minimum but the start. A hop's end may fall further. A single hop may be undone, so these aren't the activation energies of diffusion. Climbing-image nudged elastic bands (NEBs) ran towards the likeliest neighbouring minima. A saddle was sought at each hump, and any that converged was relaxed down both sides, until saddles, or NEBs with no hump, joined the two ends, or a few rounds had run. The lowest hops found are given, with each sort of end in turn. Rates are from harmonic transition-state theory with quantum modes and no thermal expansion, times Skodje and Truhlar's tunnelling factor for a parabolic barrier. A prefactor is one saddle's rate divided by exp(−barrier/kT), so it includes the zero-point energy, which the barrier leaves out. Every method's rate has r²SCAN's prefactor, in which any other mode within 15 cm⁻¹ of zero counts as 15. The modes are the whole cell's, at the lower cutoff. Structures and charges are r²SCAN's. A metal counts as bonded to O and to H within 2.65 and 2.45 Å for In and 2.7 and 2.5 Å for Sc. A bond to O is broken or made if it passes that by 0.15 Å on both sides. Coordinates are in Å from the O, the vacant site, the H or the middle of two H.", "film's_making": "The film is modelled by 6 cubic and periodic cells of 150 atoms, with no surface and no hydrogen of their own. They're fully oxidised (In at +3, Sc at +3), so no cation dopes them, and they have no carriers. A learned potential cooled each from a melt, at 30 K/ps from 1,900 to 700 K, at no pressure. Its cations began mixed at random, and cells so small can't show whether they would separate. 2 more of this film's cells were dropped for beginning to crystallise. r²SCAN relaxed the cells to zero pressure, though a cube keeps a shear stress, mostly of 1 to 2 GPa, and aged them: it put a vacancy (neutral, and +2) or a proton at each O, or a hydride beside each metal atom, relaxed, undid that and relaxed again, and kept forms that were over 0.04 eV lower with no O–O or metal–metal bond. A wider search can still find lower ones. A sputtered or ALD film isn't made so, and its structure may differ.", "known_errors": "A random sample of defects was repeated, across some tens of amorphous oxides of In or Sn with various other cations. At the same structures, 55 r²SCAN barriers differed in VASP by 0.04 eV (root mean square; 5% of their mean). Against the RPA at the same structures, 227 barriers differed by 14% of their mean in r²SCAN, 8% in HSE06, 7% in DD-PBE0 and 18% in HISS (root mean squares). On average r²SCAN's were 7% lower, and HISS's 7% higher. The following tests are of the same methods in amorphous In–Ga–Zn oxides, and not in this film. At 34 sites r²SCAN's search was repeated with twice the effort and another seed. Of their 50 lowest barriers, 37 stayed within 0.05 eV. The rest moved by a median of 24%, and three several-fold, mostly as the defect began in another form. At the full cutoff and with opposite finite differences, 12 hops' r²SCAN prefactors moved by 0.08 of a decade (root mean square; 20%), but the harmonic approximation itself wasn't tested. Converged again in cells eight times as large, in r²SCAN at the lower cutoff, 61 barriers moved by 0.10 eV (root mean square; 12% of their mean), and most where the defect rearranges the film widely. Nine more had saddles whose filled level lay over r²SCAN's conduction edge or within 0.3 eV of it, and at least four of those ionised. Even with their electrons kept at the defect, the nine fell by 25% on average (17% in HSE06 at those structures), and two by over 75%. ", "lab_check": "Nothing that this method gives for defects in this film has been checked against measurements. Against six measured amorphous oxides with Sn or Mg, HSE06's gaps were on average 31% too narrow, and HISS's and DD-PBE0's 12 and 15% off (root mean squares). What follows is of the same method in oxides of In, Ga and Zn alone. We found no measured barrier or rate that is known to be this defect's, so these values are unchecked. Models of films' anneals and transistors' drift that were built on like calculations have missed their tests against measurements.", "cell": {"atoms": "In50 Sc10 O90", "side_Å": 12.52, "film's_density_g/cm³": 6.45}, "site": "cell 4, site 95 (In3Sc), an O that was chosen at random, apart from its cell's others", "charges": [{"charge": "+2", "start": {"vacant_O_site_in_the_perfect_film": {"its_metals_(and_how_many_O_each_has)": "Sc at 2.13 Å (6 O), In at 2.13 Å (6 O), In at 2.14 Å (6 O), In at 2.27 Å (7 O)", "Bader_charge_e": -1.32, "electron's_potential_energy_over_the_mean_at_O_eV": 0.28}}, "search": "11 relaxations at neighbouring places, 18 NEBs and 14 saddles", "hops": [{"hop": "the vacancy moves", "saddles_on_the_way": 1, "at_the_highest": "a rearrangement on the way", "film's_change": {"furthest_move": "O by 1.51 Å", "move_over_0.5_Å": "6 O", "bonds_broken": "2 In–O and 2 Sc–O", "bonds_made": "4 In–O and 2 Sc–O"}, "saddle": {"its_unstable_mode_moves_most": "O", "moving_O's_metals": "Sc at 1.97 Å (5 O), In at 2.05 Å (5 O), In at 2.52 Å (6 O), Sc at 2.62 Å (6 O)", "atoms_within_3.5_Å_of_the_moving_O_xyz": "O 0.00 0.00 0.00; Sc -1.89 -0.46 -0.31; In 1.90 0.06 -0.77; In -0.28 2.44 -0.59; Sc 0.62 -1.64 1.94; O -2.20 1.50 0.20; O 2.33 -1.51 0.50; O -1.57 -2.51 -0.55; O 1.65 2.08 -1.48; O 0.23 2.79 1.45; O 2.82 1.15 0.91; O -1.39 -1.59 2.44; In 1.42 1.63 2.66; O 1.34 -0.35 3.21", "imaginary_wavenumber_cm⁻¹": 98}, "end": {"metals_about_the_emptied_site": "In2Sc2"}, "end_over_the_start_eV": {"r²SCAN": 0.08, "HSE06": 0.09, "DD-PBE0": 0.09, "HISS": 0.06}, "barrier_eV": {"r²SCAN": 0.26, "HSE06": 0.22, "DD-PBE0": 0.22, "HISS": 0.16}, "barrier's_range_across_methods": {"eV": 0.1, "percent_of_their_mean": 49}, "zero-point_change_eV": 0.03, "rates": {"100 °C": {"prefactor_THz": 0.21, "log10_of_the_rate_per_second": {"r²SCAN": 7.8, "HSE06": 8.4, "DD-PBE0": 8.4, "HISS": 9.2}, "range_in_decades": 1.4}, "250 °C": {"prefactor_THz": 0.23, "log10_of_the_rate_per_second": {"r²SCAN": 8.9, "HSE06": 9.3, "DD-PBE0": 9.3, "HISS": 9.9}, "range_in_decades": 1.0}, "400 °C": {"prefactor_THz": 0.24, "log10_of_the_rate_per_second": {"r²SCAN": 9.4, "HSE06": 9.8, "DD-PBE0": 9.8, "HISS": 10.2}, "range_in_decades": 0.8}}}, {"hop": "the vacancy moves", "saddles_on_the_way": 2, "at_the_highest": "a rearrangement on the way", "film's_change": {"furthest_move": "O by 2.51 Å", "move_over_0.5_Å": "4 O", "bonds_broken": "4 In–O and 1 Sc–O", "bonds_made": "3 In–O and 1 Sc–O"}, "saddle": {"its_unstable_mode_moves_most": "O", "moving_O's_metals": "In at 2.11 Å (6 O), Sc at 2.16 Å (5 O), In at 2.17 Å (5 O)", "atoms_within_3.5_Å_of_the_moving_O_xyz": "O 0.00 0.00 0.00; In 0.69 -1.95 -0.43; Sc 1.34 0.33 1.66; In -1.60 0.20 -1.45; O 1.72 -1.61 1.55; In 1.76 1.68 -1.50; O -0.39 0.03 2.85; O -2.69 -1.02 -0.14; O -0.18 1.33 -2.55; O 0.58 -1.36 -2.50; Sc -2.33 -0.04 1.81; O 2.48 1.59 0.49; O -1.80 2.06 1.22", "imaginary_wavenumber_cm⁻¹": 56}, "end": {"metals_about_the_emptied_site": "In4Sc"}, "end_over_the_start_eV": {"r²SCAN": 0.3, "HSE06": 0.4, "DD-PBE0": 0.39, "HISS": 0.51}, "barrier_eV": {"r²SCAN": 0.65, "HSE06": 0.8, "DD-PBE0": 0.8, "HISS": 1.0}, "barrier's_range_across_methods": {"eV": 0.35, "percent_of_their_mean": 42}, "zero-point_change_eV": -0.04, "rates": {"100 °C": {"prefactor_THz": 42.0, "log10_of_the_rate_per_second": {"r²SCAN": 4.8, "HSE06": 2.8, "DD-PBE0": 2.8, "HISS": 0.1}, "range_in_decades": 4.7}, "250 °C": {"prefactor_THz": 37.0, "log10_of_the_rate_per_second": {"r²SCAN": 7.3, "HSE06": 5.8, "DD-PBE0": 5.9, "HISS": 3.9}, "range_in_decades": 3.3}, "400 °C": {"prefactor_THz": 35.0, "log10_of_the_rate_per_second": {"r²SCAN": 8.6, "HSE06": 7.5, "DD-PBE0": 7.6, "HISS": 6.1}, "range_in_decades": 2.6}}}, {"hop": "the vacancy moves", "saddles_on_the_way": 2, "film's_change": {"furthest_move": "O by 2.57 Å", "move_over_0.5_Å": "6 O", "bonds_broken": "4 In–O and 1 Sc–O", "bonds_made": "4 In–O and 2 Sc–O"}, "saddle": {"its_unstable_mode_moves_most": "O", "moving_O's_metals": "In at 2.00 Å (4 O), Sc at 2.10 Å (6 O), In at 2.16 Å (6 O)", "atoms_within_3.5_Å_of_the_moving_O_xyz": "O 0.00 0.00 0.00; In -0.89 0.47 1.73; Sc 2.01 -0.55 0.29; In 0.54 1.02 -1.83; O 2.10 1.58 -0.32; O 1.68 -0.78 -1.94; O 1.04 -2.19 1.41; O -1.16 -0.53 -2.51; O -2.83 0.40 0.89; In -2.80 -0.51 -1.21; O -0.95 2.60 1.50; Sc 0.86 3.02 0.49; O -0.12 3.08 -1.48", "imaginary_wavenumber_cm⁻¹": 72}, "end": {"metals_about_the_emptied_site": "In2Sc"}, "end_over_the_start_eV": {"r²SCAN": -0.21, "HSE06": -0.17, "DD-PBE0": -0.17, "HISS": -0.16}, "barrier_eV": {"r²SCAN": 0.72, "HSE06": 0.88, "DD-PBE0": 0.88, "HISS": 1.05}, "barrier's_range_across_methods": {"eV": 0.33, "percent_of_their_mean": 38}, "zero-point_change_eV": -0.06, "rates": {"100 °C": {"prefactor_THz": 35.0, "log10_of_the_rate_per_second": {"r²SCAN": 3.9, "HSE06": 1.6, "DD-PBE0": 1.6, "HISS": -0.7}, "range_in_decades": 4.5}, "250 °C": {"prefactor_THz": 28.0, "log10_of_the_rate_per_second": {"r²SCAN": 6.5, "HSE06": 4.9, "DD-PBE0": 5.0, "HISS": 3.3}, "range_in_decades": 3.2}, "400 °C": {"prefactor_THz": 26.0, "log10_of_the_rate_per_second": {"r²SCAN": 8.0, "HSE06": 6.8, "DD-PBE0": 6.8, "HISS": 5.5}, "range_in_decades": 2.5}}}], "notes": ["At the start, relaxing in HSE06 led to another structure, with a move of 0.7 Å, so that has no value."]}, {"charge": "0", "start": {"vacant_O_site_in_the_perfect_film": {"its_metals_(and_how_many_O_each_has)": "Sc at 2.13 Å (6 O), In at 2.13 Å (6 O), In at 2.14 Å (6 O), In at 2.27 Å (7 O)", "Bader_charge_e": -1.32, "electron's_potential_energy_over_the_mean_at_O_eV": 0.28}, "trapped_electrons": {"of_the_highest_filled_level": "In with 4 O has 24% (and gains 0.75 e), In with 5 O has 11% (and gains 0.35 e)", "closest_of_those_metals": "In–In at 2.99 Å, against 4.71 in the perfect film"}}, "search": "12 relaxations at neighbouring places, 11 NEBs and 18 saddles", "ionising": "It can give electrons to the conduction band. In r²SCAN the lowest such way found has its top 0.12 eV over the start. That is only an upper bound, and has no rate, since the band lies well over its true edge at this k-point.", "hops": "None with a converged saddle and its electrons trapped all the way was found within about 3.5 eV, which doesn't show that there is none.", "notes": ["The search went on past any minimum in which its electrons stayed on the same two metals, or in the same lone pair of a Sn, Sb or Ge, and counted that as its own site."]}], "note_on_the_runs": "A run of rough relaxations has up to four, with the time of all and the steps of the longest.", "run_times": ["rough r²SCAN relaxations of a search, in our DFT code, 6 runs (149 atoms): 273 to 762 s each on 4 vCPUs (AMD EPYC).", "rough r²SCAN bands, with their saddles and descents, in our DFT code, 29 runs (149 atoms): 131 to 2,928 s each on 4 vCPUs (AMD EPYC, Intel Xeon).", "r²SCAN saddle search and single point, in our DFT code, 4 runs (149 atoms): 233 to 785 s each on 8 vCPUs (AMD EPYC, Intel Xeon).", "single points in HSE06, DD-PBE0, HISS, with the search for lower states, in our DFT code, 3 runs (149 atoms): 51 to 58 s each on one H100.", "HSE06 saddle search and single point, in our DFT code (149 atoms): 747 s on 16 vCPUs (AMD EPYC).", "r²SCAN relaxation and single point, in our DFT code, 3 runs (149 atoms): 165 to 258 s each on 8 vCPUs (AMD EPYC).", "single points in HSE06, DD-PBE0, HISS, with the search for lower states, in our DFT code, 3 runs (149 atoms): 586 to 1,822 s each on 16 vCPUs (AMD EPYC, Intel Xeon).", "HSE06 relaxation and single point, in our DFT code, 2 runs (149 atoms): 21 to 28 s each on one H100.", "the whole cell's rough r²SCAN force constants, by finite differences, in our DFT code, 4 runs (149 atoms): 2,504 to 3,934 s each on 16 vCPUs (AMD EPYC, Intel Xeon 6975P-C).", "HSE06 saddle search and single point, in our DFT code, 2 runs (149 atoms): 31 to 40 s each on one H100.", "HSE06 relaxation and single point, in our DFT code (149 atoms): 608 s on 16 vCPUs (AMD EPYC 9755)."]}